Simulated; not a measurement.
{"formula": "Y6Mg23Au", "space_group": "Fm-3m", "property": "Bader charges", "method": {"name": "r²SCAN, with Bader's analysis of the density", "program": "our DFT code", "known_error": "In our tests on over 100 crystals, our DFT code's and VASP's mean charges of an element differed by 0.01 e in the median, and by about 0.3 e at most, in perchlorates, where our DFT code's match a calculation with all the electrons."}, "notes": ["Sites are numbered by element in the order of the structure's list, and are given only where an element's atoms differ by 0.05 e or more.", "A Bader charge is not an oxidation state: in a salt it's usually smaller, and in an alloy it also counts how the atoms share the space.", "Our own script averages the atoms' charges, and gives any maximum of the density on a bond between two like atoms of a non-metal or metalloid to those atoms.", "Electrons between the atoms, as in an electride, count as an atom's unless the density has a maximum there.", "The values leave out spin–orbit coupling."], "structure": {"cell": {"a": 14.333}, "sites": [["Y", "24e", 0.2989, 0, 0], ["Mg", "4a", 0, 0, 0], ["Mg", "24d", 0, 0.25, 0.25], ["Mg", "32f", 0.1211, 0.1211, 0.1211], ["Mg", "32f", 0.3307, 0.3307, 0.3307], ["Au", "4b", 0.5, 0.5, 0.5]], "relaxed_in": "r²SCAN", "starting_structure": "a guess, made by putting other elements into another crystal's structure, and relaxing or resizing it with learned potentials"}, "values": {"mean_charges_e": {"Y": 1.4, "Mg": -0.26, "Au": -2.55}, "charges_of_unlike_sites_e": {"Mg1": -1.37, "Mg2": 0.02, "Mg3": 0.57, "Mg4": -1.15}, "mean_basin_volumes_Å3": {"Y": 21.3, "Mg": 24.7, "Au": 39.9}}, "ground_state": {"method": "r²SCAN", "program": "our DFT code", "energy_above_hull_meV_per_atom": 9, "magnetic_order": "none"}, "run_times": {"this_property": ["Our DFT code, r²SCAN single point with Bader charges (30 atoms, 5×5×5 k-mesh): 28 s on 16 vCPUs (Intel Xeon)."]}}